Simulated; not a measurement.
{"formula": "La2Pt9Ga16", "space_group": "Immm", "property": "orbital make-up of the electronic states", "method": {"name": "r²SCAN, with Löwdin's projections of the states", "program": "our DFT code", "known_error": "In our tests on 61 crystals, our DFT code and VASP agreed within 0.05 eV on a centre and 1 point on a share nine times in ten, but another choice of orbitals often changes a share by 10 to 60% of itself, and typically moves a centre by 0.1 eV, or by 0.3 for an early metal's d and 0.7 for a metal's p."}, "notes": ["Our DFT code projects the states on free atoms' orbitals, made orthogonal by Löwdin's method, and our own script averages over energy, so counts and shares are approximate.", "A shell's centre is the mean energy of the middle 80% of its filled states, over all its element's atoms, and its marks are the means around their 10% and 90% points. Its count includes its share of the bonds, so a formally empty shell has one too.", "Energies are from the Fermi level, and states are counted down to −12 eV, or −17 for La 5d, Ga 4s and Ga 4p. A shell may have gaps between its marks, so its centre is a mean and needn't be a level. Weight in a distant band can pull a mark far out, and the centre too.", "Densities of states are of both spins, and are converged to about 5%, except beside narrow peaks and in dips. Those at the Fermi level are averaged over about 0.1 eV, so beside a steep edge they take in its tail.", "The rest of the states lies in shells that aren't named, such as most elements' outer s, or in no orbital, as between the atoms. Most metals' empty p shells aren't projected on, so their neighbours' counts and shares take in part of that weight.", "The d shell of La is wide enough to take in part of the neighbours' states, so its weight in the filled states and at the Fermi level can be too high.", "The f shell of La is empty in the free atom, so its count is mixed in from other states, and its weight in the filled states and at the Fermi level depends much on the projection.", "These states are calculated without spin–orbit coupling, which would split Pt 5d."], "structure": {"cell": {"a": 4.116, "b": 12.464, "c": 18.193}, "sites": [["La", "4i", 0, 0, 0.2237], ["Pt", "2a", 0, 0, 0], ["Pt", "4h", 0, 0.2294, 0.5], ["Pt", "4j", 0.5, 0, 0.3679], ["Pt", "8l", 0, 0.3123, 0.3434], ["Ga", "4g", 0, 0.3954, 0], ["Ga", "4j", 0.5, 0, 0.0863], ["Ga", "8l", 0, 0.1165, 0.3874], ["Ga", "8l", 0, 0.1723, 0.0748], ["Ga", "8l", 0, 0.3097, 0.2055]], "relaxed_in": "r²SCAN", "starting_structure": "a guess, made by putting other elements into another crystal's structure, and relaxing or resizing it with learned potentials"}, "values": {"filled_shells": {"La 5d": {"electrons_per_atom": 2.1, "centre_eV": -2.84, "lower_mark_eV": -7.3, "upper_mark_eV": -0.4}, "La 4f": {"electrons_per_atom": 0.2, "centre_eV": -1.88, "lower_mark_eV": -5.1, "upper_mark_eV": -0.2}, "Pt 5d": {"electrons_per_atom": 8.9, "centre_eV": -3.96, "lower_mark_eV": -5.9, "upper_mark_eV": -2.2}, "Ga 4s": {"electrons_per_atom": 1.1, "centre_eV": -6.93, "lower_mark_eV": -10.1, "upper_mark_eV": -1.8}, "Ga 4p": {"electrons_per_atom": 2.1, "centre_eV": -4.09, "lower_mark_eV": -8.7, "upper_mark_eV": -0.7}}, "states_at_the_fermi_level_per_eV_per_atom": 0.31, "mean_states_per_eV_per_atom_in_ranges_from_the_fermi_level": {"−1.5 to 0 eV": 0.4, "−0.3 to 0 eV": 0.33, "0 to 0.3 eV": 0.31, "0 to 1.5 eV": 0.25}, "shares_at_the_fermi_level_percent": {"Ga 4p": 52, "Pt 5d": 19, "La 5d": 11, "Ga 4s": 9, "La 4f": 2, "the rest": 7}, "states_at_the_fermi_level_per_eV_per_atom_of_its_element": {"La 5d": 0.45, "La 4f": 0.095, "Pt 5d": 0.18, "Ga 4s": 0.046, "Ga 4p": 0.28}}, "ground_state": {"method": "r²SCAN", "program": "our DFT code", "energy_above_hull_meV_per_atom": 10, "magnetic_order": "none"}, "notes_on_the_results": {"notes": ["Within 1.5 eV of the Fermi level the density of states, per eV and atom and averaged over about 0.1 eV, is highest (0.47) at −1.20 eV. Within 1.5 eV of the Fermi level it is lowest (0.18) at +1.15 eV."]}, "run_times": {"this_property": ["Our DFT code, r²SCAN single point with density of states (27 atoms, 9×9×9 k-mesh, 17×17×17 k-mesh for the density of states): 20 min on 16 vCPUs (Intel Xeon)."]}}